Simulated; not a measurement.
{"formula": "Cs3Ru2As3", "space_group": "P2_1/m", "property": "plasma frequency and Fermi velocity", "method": {"name": "r²SCAN+rVV10", "program": "The DFT code and BoltzTraP2 26.3.1", "known_error": "In our tests on 28 metals, its plasma frequencies missed the measured ones by 13% in the median and were mostly too high, most of all in the magnets Fe and FeSn, at 1.7 and 2.6 times the measured."}, "notes": ["BoltzTraP2 interpolated the bands from 330 irreducible k-points. The sums over the Fermi surface are at 300 K, without spin–orbit coupling. The plasma frequency is Drude's, unscreened. All electrons are taken to have one mean free path λ, which isn't calculated. Correlations that make electrons heavier are left out."], "structure": {"cell": {"a": 7.984, "b": 5.844, "c": 10.531, "beta": 109.13}, "sites": [["Cs", "2e", 0.0297, 0.25, 0.3988], ["Cs", "2e", 0.6551, 0.25, 0.056], ["Cs", "2e", 0.9669, 0.25, 0.8527], ["Ru", "4f", 0.4919, -0.0002, 0.3609], ["As", "2e", 0.3104, 0.25, 0.1949], ["As", "2e", 0.3385, 0.25, 0.7239], ["As", "2e", 0.6733, 0.25, 0.5369]], "relaxed_in": "r²SCAN+rVV10", "starting_structure": "a guess, made by putting other elements into another crystal's structure, and relaxing or resizing it with learned potentials"}, "values": {"plasma_frequency_eV": 1.62, "rms_fermi_velocity_1e5_m_per_s": 2.07, "resistivity_times_mean_free_path_1e-16_ohm_m2": 41.5, "lowest_plasma_frequency_eV": 0.98, "highest_plasma_frequency_eV": 2.28, "resistivity_times_mean_free_path_along_best_axis_1e-16_ohm_m2": 22.4, "resistivity_times_mean_free_path_along_worst_axis_1e-16_ohm_m2": 99.8}, "ground_state": {"method": "r²SCAN+rVV10", "program": "dft", "energy_above_hull_meV_per_atom": 0, "magnetic_order": "none"}, "notes_on_the_results": {"notes": ["The plasma frequency is 2.28 eV along b, 1.29 at 8° from the normal to the ab plane and 0.98 at 8° from a, with a root mean square of 1.62. On their own k-mesh, these sums have 0.68 states per eV and atom at the Fermi level.", "The resistivity times λ is 22.4 × 10⁻¹⁶ Ω m² along b, 56.3 at 9° from the normal to the ab plane and 99.8 at 9° from a, with a harmonic mean of 41.5."]}, "run_times": {"this_property": ["r²SCAN+rVV10 single point with band energies, 5 runs (16 atoms, 100 k-points): from 32 s (bands at 52 k-points) to 77 s (bands at 320 k-points) on 16 vCPUs (Intel Xeon), summing to 4.8 min.", "BoltzTraP2, band interpolation and Boltzmann transport, 3 runs (16 atoms, 5 bands): from 2 s (52 irreducible k-points) to 3 s (144 irreducible k-points) on 4 vCPUs (Intel Xeon), summing to 7 s.", "Together these used 77 vCPU-minutes."]}}